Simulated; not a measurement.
{"material": "P-6m2 NbN(10-10) on P-1 In₄Sn₃O₁₂(001)", "family": "metals on semiconductors and insulators", "design": {"substrate": "In4Sn3O12", "film": "NbN P-6m2", "fit": 1}, "method": "One abrupt interface between two stoichiometric slabs in vacuum, at 0 K, with the film strained to the substrate. Indices are on the axes of each space group's standard setting. Each crystal was relaxed beforehand in r²SCAN+rVV10 in VASP. The learned potential PET-MAD ranked its faces and endings, and with D3 chose the arrangement, and but for magnetic metals and some other magnets set the film's thinning and inner displacements and each slab's far face, which DFT holds as they are. r²SCAN+rVV10 in our DFT code (PAW, 480 eV, dipole correction) relaxed up to 6 Å on each side of the interface, and the same atoms of each slab alone, for up to three pairs of endings. The values are those of the pair with the highest work of separation less the cost of its two cuts, which is the potential's less what the bare slabs gain in DFT. Band edges are those of the unstrained bulk crystals in HSE06, plus any spin–orbit shift from r²SCAN in VASP, lined up by the atoms' potentials in each slab's middle, and followed to the interface along any field there.", "check_against_measurements": {"summary": "The barriers were compared with published measurements on 249 pairs, whatever face was measured and with a pair's two barriers related by its measured gap, and were 0.45 eV off for electrons and 0.53 for holes (root mean square), with the largest misses on wide gaps. Their differences between two substrates under one metal beat predicting none, though for electrons only narrowly without the gaps of over 5 eV, but those between two metals on one substrate didn't: they were 0.44 eV off against 0.38, though 70% of those measured at 0.2 eV or more had the right sign. The works were compared with those of 62 pairs, mostly from liquid drops on ceramics or glass and then raised by 28% (the median by which the solid metals' calculated surface energies exceed their liquids' measured surface tensions), and were 0.76 J/m² too high on average, most of all on nitrides, SiC and diamond, and their differences were worse than predicting none (1.04 against 0.54 J/m²). The dipole is unchecked. Where two metals' barriers were calculated to differ by 0.65 eV or more, the measured difference was typically a third of that, so a ranking of metals is the calculation's, and may not hold in real contacts. The 25 electron barriers that were calculated at 0.6 eV or less, with 1.5 eV or more for holes, were 0.5 eV too low on average. About a fifth of the library was added after this comparison: most of its magnets, ordered alloys and semimetals, every crystal of over 24 atoms, and those with Pr, Nd or a noble gas. Eleven electron barriers with those metals, seven of them Cr's, were then 0.77 eV off, or 0.43 without Cr on BN, which was 2.2 eV too low. Three more were stopped unfinished.", "properties": {"electron barrier": {"bar": "missed, with an error in a change of substrate of 0.63 eV, against a bar of 0.40 and 1.31 for predicting no change", "least_change_taken_as_resolved": "0.65 eV"}, "hole barrier": {"bar": "missed, with an error in a change of substrate of 0.80 eV, against a bar of 0.40 and 1.71 for predicting no change", "least_change_taken_as_resolved": "0.8 eV"}}, "failed": {"a barrier's change between two metals on one substrate": "an error of 0.44 eV, against a bar of 0.40 and 0.38 for predicting no change", "work of separation": "an error in a change of 1.04 J/m², against a bar of 0.45 and 0.54 for predicting no change"}}, "warnings": ["Only those faces of In₄Sn₃O₁₂ that have small cells were tried, so it may have one of lower energy.", "In₄Sn₃O₁₂ is an ordered cell, which stands for a crystal whose mixed atoms are usually disordered.", "Nothing tests how far the two crystals would react in time, or whether this interface could be grown. Other faces, endings or oxygen contents can give very different values."], "caution": "Some of these results are doubtful; see the notes after them.", "substrate": {"formula": "In4Sn3O12", "space_group": "P-1", "lattice_lengths_A": [6.178, 6.266, 12.492], "face": "(001)", "cells_in_the_ending": 1, "outer_planes_before_relaxing": "InO₂, SnO at 0.7 Å, O at 1.5 Å, InO at 1.9 Å", "on_the_relaxed_bare_face": "each element's outermost atom lies at a depth of 0.0 Å for O, 0.4 Å for In and 1.2 Å for Sn", "hse06_gap_eV": 2.78, "r2scan_rvv10_gap_without_spin_orbit_coupling_eV": 1.78, "spin_orbit_coupling_included": true, "bare_ionisation_energy_eV": 8.27, "bare_electron_affinity_eV": 5.49}, "film": {"formula": "NbN", "space_group": "P-6m2", "lattice_lengths_A": [2.948, 2.948, 2.873], "face": "(10-10)", "cells_in_the_ending": 1, "outer_planes_before_relaxing": "N, Nb at 0.9 Å, N at 2.6 Å", "on_the_relaxed_bare_face": "each element's outermost atom lies at a depth of 0.0 Å for N and 0.6 Å for Nb", "note": "The lattice lengths are the unstrained crystal's, and the bare levels the strained film's.", "bare_work_function_eV": 5.65}, "fit": "9 cells of NbN(10-10) on 2 of In₄Sn₃O₁₂(001), with [1-21-6] along [010], in 76.4 Å² and 242 atoms; the film is strained by +4.7% and −4.2% in the plane and +0.0% along its normal", "values": {"electron_barrier_eV": -0.66, "hole_barrier_eV": 3.44, "work_of_separation_J_per_m2": 1.11, "shortest_distance_across_A": 1.88, "interface_dipole_eV": 0.82}, "standard_errors": {"work_of_separation_J_per_m2": 0.08, "electron_barrier_eV": 0.68, "hole_barrier_eV": 0.68, "interface_dipole_eV": 0.67, "shortest_distance_across_A": 0.02}, "definitions": {"electron_barrier_eV": "The substrate's conduction edge less the Fermi level.", "hole_barrier_eV": "The Fermi level less the substrate's valence edge.", "work_of_separation_J_per_m2": "The energy to part the interface into two relaxed slabs, with the film still strained.", "shortest_distance_across_A": "The shortest distance between an atom of the substrate and one of the film.", "interface_dipole_eV": "How far joining raises the film's levels against the substrate's, from where a common vacuum level puts them.", "standard_errors": "Rough allowances for tied endings, a field in a slab, charge in r²SCAN's bands or a semimetal's gap on the k-mesh. They aren't statistical, and leave out the method's own error."}, "search": ["the learned potential PET-MAD, with D3's dispersion, relaxed 30 placings of 3 pairs of endings, and has a work of separation of 1.36 J/m² for this one", "In₄Sn₃O₁₂ ends, before relaxing and in one cell of its face, in InO₂, SnO at 0.7 Å, O at 1.5 Å, InO at 1.9 Å", "NbN ends, before relaxing and in one cell of its face, in N, Nb at 0.9 Å, N at 2.6 Å"], "other_endings": ["in the same DFT with In₄Sn₃O₁₂ ending in SnO₂, InO at 0.6 Å, O at 1.4 Å, InO at 1.9 Å, which ranks 0.02 J/m² behind: electron barrier −0.30 eV, hole barrier 3.08 eV, dipole +0.55 eV and work of separation 0.95 J/m², with a bare ionisation energy of 8.17 eV for In₄Sn₃O₁₂ and Nb–O nearest across (its joined cell's furthest atom, of Nb, moved 1.06 Å; less sure, for charge in r²SCAN's own bands and a negative barrier)", "in the same DFT with In₄Sn₃O₁₂ ending in InO, O at 0.5 Å, SnO at 1.3 Å, InO₂ at 1.9 Å (the cut goes through a plane of InO₂, and leaves it partly filled, with InO), which ranks 0.10 J/m² behind: electron barrier −0.68 eV, hole barrier 3.46 eV, dipole +0.60 eV and work of separation 1.00 J/m², with a bare ionisation energy of 8.51 eV for In₄Sn₃O₁₂ and Nb–O nearest across (its joined cell's furthest atom, of Nb, moved 1.07 Å; less sure, for charge in r²SCAN's own bands, a negative barrier and the start of a reaction or of mixing)", "another pair of endings ties with the first, in this ranking or in the potential's alone, so its values could have come first"], "bonding": "shortest distance across 1.88 Å (Nb–O, the film's atom first); contacts within 1.17 times their covalent radii and 0.7 Å of both atoms' shortest: Nb–O 2.6 per nm² at 1.88–1.90 Å, N–In 1.3 per nm² at 2.37 Å", "structure": {"cell_A": [[-1.011, 6.184, 0.0], [-12.355, 0.0, 0.0], [0.0, 0.0, 50.4]], "symbols": "O O In Sn O O In O O Sn O O In O In O Sn O O O O Sn O In O In O O Sn O O In O O Sn In O O O O In Sn O O In O O Sn O O In O In O Sn O O O O Sn O In O In O O Sn O O In O O Sn In O O O O In Sn O O In O O Sn O O In O In O Sn O O O O Sn O In O In O O Sn O O In O O Sn In O O O O In Sn O O In O O Sn O O In O In O Sn O O O O Sn O In O In O O Sn O O In O O Sn In O O Nb N Nb N Nb N Nb N Nb N Nb N Nb N Nb N Nb N Nb N Nb N Nb N Nb N Nb N Nb N Nb N Nb N Nb N Nb N Nb N Nb N Nb N Nb N Nb N Nb N Nb N Nb N Nb N Nb N Nb N Nb N Nb N Nb N Nb N Nb N Nb N Nb N Nb N Nb N Nb N Nb N Nb N Nb N Nb N Nb N", "substrate_atoms": 152, "positions_from_the_learned_potential_A": [[-1.73, 5.15, 6.98], [-4.37, 0.51, 7.23], [-3.46, 6.0, 7.36], [-4.26, 2.3, 8.15], [-2.27, 2.1, 7.78], [-4.71, 4.24, 8.3], [-6.69, 5.46, 8.59], [-5.81, 1.51, 9.17], [-2.88, 6.16, 9.45], [-1.52, 1.96, 9.69], [-1.19, 3.92, 10.04], [-3.51, 2.46, 10.15], [-3.84, 4.61, 10.45], [-5.67, 5.73, 10.66], [-4.86, 1.47, 11.51], [-0.84, 1.75, 11.62], [-6.8, 4.43, 11.99], [-2.62, 5.1, 12.11], [-4.96, 3.58, 12.15], [-3.31, 1.54, 13.1], [-5.65, 0.03, 13.15], [-1.48, 0.69, 13.25], [-1.25, 3.45, 13.7], [-3.43, 3.62, 13.76], [-3.65, 5.56, 14.53], [-4.5, 0.57, 14.84], [-4.77, 2.71, 15.11], [-0.87, 1.21, 15.18], [-6.68, 3.19, 15.62], [-6.45, 5.2, 16.0], [-2.44, 3.56, 16.24], [-2.63, 5.77, 16.43], [-3.47, 0.82, 16.75], [-5.86, 2.93, 17.5], [-3.77, 2.67, 17.56], [-5.76, 5.59, 18.04], [-3.87, 4.69, 18.22], [-0.65, 0.03, 18.22], [-4.53, 1.33, 19.11], [-2.32, 2.85, 19.12], [-0.43, 1.95, 19.29], [-2.41, 4.86, 19.78], [-6.5, 4.61, 19.83], [-1.71, 0.53, 20.58], [-3.55, 1.77, 20.9], [-3.75, 3.97, 21.09], [-5.91, 2.34, 21.34], [-5.68, 4.35, 21.72], [-4.3, 0.14, 22.16], [-1.42, 4.83, 22.22], [-0.68, 0.78, 22.49], [-2.54, 1.98, 22.8], [-2.76, 3.92, 23.57], [-4.93, 4.09, 23.64], [-3.69, 0.66, 24.08], [-5.7, 1.33, 24.18], [-2.87, 6.0, 24.23], [-1.25, 3.95, 25.25], [-3.59, 2.44, 25.24], [-5.59, 3.11, 25.3], [-5.34, 5.83, 25.73], [-1.32, 6.05, 25.78], [-0.59, 1.78, 26.65], [-2.42, 2.92, 26.91], [-2.71, 5.11, 27.21], [-5.01, 3.62, 27.26], [-4.67, 5.59, 27.64], [-3.48, 1.44, 28.03], [-6.56, 5.97, 28.12], [-5.66, 2.04, 28.54], [-1.57, 3.25, 29.04], [-3.93, 5.5, 29.6], [-1.94, 5.19, 29.18], [-2.71, 1.49, 30.06], [-0.77, 0.87, 29.87], [-4.43, 2.84, 30.2], [-7.91, 5.15, 6.98], [-10.55, 0.51, 7.23], [-9.64, 6.0, 7.36], [-10.43, 2.3, 8.15], [-8.45, 2.1, 7.78], [-10.89, 4.24, 8.3], [-12.87, 5.46, 8.59], [-11.99, 1.51, 9.17], [-9.06, 6.16, 9.45], [-7.7, 1.96, 9.69], [-7.37, 3.92, 10.04], [-9.68, 2.46, 10.15], [-10.01, 4.61, 10.45], [-11.84, 5.73, 10.66], [-11.04, 1.47, 11.51], [-7.02, 1.75, 11.62], [-12.98, 4.43, 11.99], [-8.79, 5.1, 12.11], [-11.13, 3.58, 12.15], [-9.49, 1.54, 13.1], [-11.83, 0.03, 13.15], [-7.66, 0.69, 13.25], [-7.43, 3.45, 13.7], [-9.6, 3.62, 13.76], [-9.83, 5.56, 14.53], [-10.68, 0.57, 14.84], [-10.95, 2.71, 15.11], [-7.05, 1.21, 15.18], [-12.86, 3.19, 15.62], [-12.63, 5.2, 16.0], [-8.62, 3.56, 16.24], [-8.81, 5.77, 16.43], [-9.64, 0.82, 16.75], [-12.04, 2.93, 17.5], [-9.95, 2.67, 17.56], [-11.94, 5.59, 18.04], [-10.05, 4.69, 18.22], [-6.83, 0.03, 18.22], [-10.7, 1.33, 19.11], [-8.5, 2.85, 19.12], [-6.61, 1.95, 19.29], [-8.59, 4.86, 19.78], [-12.68, 4.61, 19.83], [-7.89, 0.53, 20.58], [-9.73, 1.77, 20.9], [-9.93, 3.97, 21.09], [-12.09, 2.34, 21.34], [-11.86, 4.35, 21.72], [-10.48, 0.14, 22.16], [-7.59, 4.83, 22.22], [-6.86, 0.78, 22.49], [-8.72, 1.98, 22.8], [-8.94, 3.92, 23.57], [-11.11, 4.09, 23.64], [-9.87, 0.66, 24.08], [-11.88, 1.33, 24.18], [-9.05, 6.0, 24.23], [-7.43, 3.96, 25.24], [-9.77, 2.44, 25.24], [-11.76, 3.12, 25.31], [-11.5, 5.82, 25.75], [-7.51, 6.07, 25.79], [-6.76, 1.8, 26.66], [-8.59, 2.95, 26.89], [-8.87, 5.11, 27.23], [-11.17, 3.6, 27.31], [-10.81, 5.59, 27.68], [-9.56, 1.44, 28.03], [-12.72, 5.92, 28.13], [-11.86, 1.96, 28.52], [-7.69, 3.33, 29.08], [-10.03, 5.51, 29.63], [-8.08, 5.27, 29.22], [-8.75, 1.68, 30.04], [-6.81, 0.94, 29.99], [-10.78, 2.06, 30.37], [-8.03, 1.13, 43.42], [-8.08, 5.6, 42.56], [-6.61, 0.78, 40.9], [-6.66, 5.25, 40.02], [-8.04, 1.13, 38.33], [-8.08, 5.59, 37.46], [-6.59, 0.79, 35.77], [-6.64, 5.23, 34.9], [-5.18, 0.49, 33.22], [-8.09, 5.59, 32.52], [-10.89, 1.82, 43.42], [-9.93, 0.1, 42.56], [-9.47, 1.47, 40.9], [-9.52, 5.94, 40.02], [-10.9, 1.81, 38.33], [-9.93, 0.1, 37.46], [-9.48, 1.49, 35.76], [-9.52, 5.95, 34.91], [-8.04, 1.11, 33.2], [-9.93, 0.12, 32.57], [-1.4, 2.51, 43.42], [-0.43, 0.79, 42.56], [-12.33, 2.16, 40.9], [-11.36, 0.44, 40.02], [-1.4, 2.5, 38.33], [-0.43, 0.79, 37.46], [-12.31, 2.14, 35.76], [-11.4, 0.38, 35.0], [-11.04, 1.81, 32.23], [-0.42, 0.81, 32.52], [-4.25, 3.19, 43.42], [-3.29, 1.47, 42.56], [-2.83, 2.85, 40.9], [-1.86, 1.13, 40.02], [-4.26, 3.19, 38.33], [-3.29, 1.47, 37.46], [-2.84, 2.86, 35.75], [-1.86, 1.16, 34.89], [-1.43, 2.54, 33.2], [-3.24, 1.44, 32.38], [-7.11, 3.88, 43.42], [-6.15, 2.16, 42.56], [-5.69, 3.53, 40.9], [-4.72, 1.82, 40.02], [-7.12, 3.88, 38.33], [-6.14, 2.16, 37.46], [-5.65, 3.51, 35.76], [-4.76, 1.75, 34.97], [-4.39, 3.19, 32.04], [-6.11, 2.2, 32.48], [-9.97, 4.57, 43.42], [-9.0, 2.85, 42.56], [-8.55, 4.22, 40.9], [-7.58, 2.5, 40.02], [-9.97, 4.56, 38.33], [-9.0, 2.85, 37.46], [-8.54, 4.22, 35.77], [-7.58, 2.5, 34.88], [-7.1, 3.9, 33.19], [-8.94, 2.83, 32.37], [-12.83, 5.25, 43.42], [-11.86, 3.53, 42.56], [-11.4, 4.91, 40.9], [-10.44, 3.19, 40.02], [-12.83, 5.25, 38.33], [-11.86, 3.53, 37.46], [-11.39, 4.9, 35.78], [-10.36, 3.25, 34.96], [-9.96, 4.52, 33.2], [-11.9, 3.57, 32.55], [-3.33, 5.94, 43.42], [-2.37, 4.22, 42.56], [-1.91, 5.59, 40.9], [-0.94, 3.88, 40.02], [-3.33, 5.94, 38.33], [-2.36, 4.22, 37.46], [-1.91, 5.6, 35.78], [-0.96, 3.86, 34.9], [-12.8, 5.3, 33.26], [-2.4, 4.21, 32.39], [-5.18, 0.44, 43.42], [-5.22, 4.91, 42.56], [-3.75, 0.1, 40.9], [-3.8, 4.56, 40.02], [-5.18, 0.44, 38.33], [-5.22, 4.91, 37.46], [-3.75, 0.1, 35.78], [-3.74, 4.64, 34.98], [-3.33, 5.86, 33.21], [-5.24, 4.92, 32.5]], "relaxed_positions_A": [[-1.73, 5.15, 6.98], [-4.37, 0.51, 7.23], [-3.46, 6.0, 7.36], [-4.26, 2.3, 8.15], [-2.27, 2.1, 7.78], [-4.71, 4.24, 8.3], [-6.69, 5.46, 8.59], [-5.81, 1.51, 9.17], [-2.88, 6.16, 9.45], [-1.52, 1.96, 9.69], [-1.19, 3.92, 10.04], [-3.51, 2.46, 10.15], [-3.84, 4.61, 10.45], [-5.67, 5.73, 10.66], [-4.86, 1.47, 11.51], [-0.84, 1.75, 11.62], [-6.8, 4.43, 11.99], [-2.62, 5.1, 12.11], [-4.96, 3.58, 12.15], [-3.31, 1.54, 13.1], [-5.65, 0.03, 13.15], [-1.48, 0.69, 13.25], [-1.25, 3.45, 13.7], [-3.43, 3.62, 13.76], [-3.65, 5.56, 14.53], [-4.5, 0.57, 14.84], [-4.77, 2.71, 15.11], [-0.87, 1.21, 15.18], [-6.68, 3.19, 15.62], [-6.45, 5.2, 16.0], [-2.44, 3.56, 16.24], [-2.63, 5.77, 16.43], [-3.47, 0.82, 16.75], [-5.86, 2.93, 17.5], [-3.77, 2.67, 17.56], [-5.76, 5.59, 18.04], [-3.87, 4.69, 18.22], [-0.65, 0.03, 18.22], [-4.53, 1.33, 19.11], [-2.32, 2.85, 19.12], [-0.43, 1.95, 19.29], [-2.41, 4.86, 19.78], [-6.5, 4.61, 19.83], [-1.71, 0.53, 20.58], [-3.55, 1.77, 20.9], [-3.75, 3.97, 21.09], [-5.91, 2.34, 21.34], [-5.68, 4.35, 21.72], [-4.3, 0.14, 22.16], [-1.42, 4.83, 22.22], [-0.68, 0.78, 22.49], [-2.54, 1.98, 22.8], [-2.76, 3.92, 23.57], [-4.93, 4.09, 23.64], [-3.69, 0.66, 24.08], [-5.7, 1.33, 24.18], [-2.87, 6.0, 24.23], [-1.25, 3.95, 25.23], [-3.59, 2.44, 25.23], [-5.59, 3.11, 25.31], [-5.33, 5.82, 25.72], [-1.32, 6.04, 25.81], [-0.59, 1.78, 26.64], [-2.42, 2.91, 26.92], [-2.72, 5.1, 27.23], [-5.02, 3.62, 27.25], [-4.68, 5.59, 27.65], [-3.49, 1.43, 28.02], [-6.58, 5.96, 28.1], [-5.67, 2.05, 28.55], [-1.56, 3.23, 29.04], [-3.96, 5.48, 29.6], [-1.94, 5.17, 29.22], [-2.75, 1.46, 30.07], [-0.81, 0.85, 29.86], [-4.45, 2.83, 30.2], [-7.91, 5.15, 6.98], [-10.55, 0.51, 7.23], [-9.64, 6.0, 7.36], [-10.43, 2.3, 8.15], [-8.45, 2.1, 7.78], [-10.89, 4.24, 8.3], [-12.87, 5.46, 8.59], [-11.99, 1.51, 9.17], [-9.06, 6.16, 9.45], [-7.7, 1.96, 9.69], [-7.37, 3.92, 10.04], [-9.68, 2.46, 10.15], [-10.01, 4.61, 10.45], [-11.84, 5.73, 10.66], [-11.04, 1.47, 11.51], [-7.02, 1.75, 11.62], [-12.98, 4.43, 11.99], [-8.79, 5.1, 12.11], [-11.13, 3.58, 12.15], [-9.49, 1.54, 13.1], [-11.83, 0.03, 13.15], [-7.66, 0.69, 13.25], [-7.43, 3.45, 13.7], [-9.6, 3.62, 13.76], [-9.83, 5.56, 14.53], [-10.68, 0.57, 14.84], [-10.95, 2.71, 15.11], [-7.05, 1.21, 15.18], [-12.86, 3.19, 15.62], [-12.63, 5.2, 16.0], [-8.62, 3.56, 16.24], [-8.81, 5.77, 16.43], [-9.64, 0.82, 16.75], [-12.04, 2.93, 17.5], [-9.95, 2.67, 17.56], [-11.94, 5.59, 18.04], [-10.05, 4.69, 18.22], [-6.83, 0.03, 18.22], [-10.7, 1.33, 19.11], [-8.5, 2.85, 19.12], [-6.61, 1.95, 19.29], [-8.59, 4.86, 19.78], [-12.68, 4.61, 19.83], [-7.89, 0.53, 20.58], [-9.73, 1.77, 20.9], [-9.93, 3.97, 21.09], [-12.09, 2.34, 21.34], [-11.86, 4.35, 21.72], [-10.48, 0.14, 22.16], [-7.59, 4.83, 22.22], [-6.86, 0.78, 22.49], [-8.72, 1.98, 22.8], [-8.94, 3.92, 23.57], [-11.11, 4.09, 23.64], [-9.87, 0.66, 24.08], [-11.88, 1.33, 24.18], [-9.05, 6.0, 24.23], [-7.43, 3.96, 25.22], [-9.77, 2.45, 25.23], [-11.76, 3.12, 25.33], [-11.49, 5.81, 25.74], [-7.52, 6.06, 25.82], [-6.76, 1.81, 26.65], [-8.59, 2.95, 26.9], [-8.88, 5.1, 27.23], [-11.18, 3.6, 27.31], [-10.82, 5.59, 27.7], [-9.56, 1.44, 28.02], [-12.74, 5.92, 28.12], [-11.89, 1.97, 28.55], [-7.68, 3.33, 29.06], [-10.05, 5.49, 29.63], [-8.09, 5.27, 29.25], [-8.76, 1.71, 30.04], [-6.84, 0.94, 29.98], [-10.8, 2.02, 30.38], [-8.04, 1.13, 43.44], [-8.09, 5.59, 42.58], [-6.62, 0.78, 40.91], [-6.67, 5.24, 40.04], [-8.05, 1.12, 38.35], [-8.09, 5.59, 37.48], [-6.61, 0.77, 35.79], [-6.64, 5.23, 34.93], [-5.19, 0.46, 33.24], [-8.08, 5.59, 32.55], [-10.9, 1.81, 43.44], [-9.94, 0.09, 42.58], [-9.48, 1.47, 40.91], [-9.52, 5.93, 40.04], [-10.91, 1.81, 38.35], [-9.93, 0.09, 37.48], [-9.51, 1.48, 35.76], [-9.52, 5.94, 34.93], [-8.06, 1.12, 33.2], [-9.93, 0.09, 32.62], [-1.4, 2.5, 43.44], [-0.44, 0.78, 42.58], [-12.34, 2.15, 40.91], [-11.37, 0.43, 40.04], [-1.41, 2.5, 38.35], [-0.44, 0.78, 37.48], [-12.33, 2.14, 35.77], [-11.43, 0.35, 35.02], [-11.03, 1.79, 32.26], [-0.42, 0.8, 32.54], [-4.26, 3.19, 43.44], [-3.3, 1.47, 42.58], [-2.84, 2.84, 40.91], [-1.87, 1.12, 40.04], [-4.27, 3.18, 38.35], [-3.3, 1.47, 37.48], [-2.86, 2.86, 35.77], [-1.87, 1.16, 34.9], [-1.41, 2.53, 33.19], [-3.24, 1.41, 32.39], [-7.12, 3.87, 43.44], [-6.15, 2.15, 42.58], [-5.7, 3.53, 40.91], [-4.73, 1.81, 40.04], [-7.12, 3.87, 38.35], [-6.15, 2.15, 37.48], [-5.66, 3.5, 35.78], [-4.79, 1.71, 34.99], [-4.39, 3.18, 32.05], [-6.12, 2.17, 32.49], [-9.98, 4.56, 43.44], [-9.01, 2.84, 42.58], [-8.55, 4.21, 40.91], [-7.59, 2.5, 40.04], [-9.98, 4.56, 38.35], [-9.01, 2.84, 37.48], [-8.55, 4.22, 35.79], [-7.58, 2.5, 34.89], [-7.11, 3.87, 33.19], [-8.9, 2.84, 32.33], [-12.84, 5.25, 43.44], [-11.87, 3.53, 42.58], [-11.41, 4.9, 40.91], [-10.45, 3.18, 40.04], [-12.84, 5.24, 38.35], [-11.87, 3.53, 37.48], [-11.4, 4.9, 35.82], [-10.35, 3.28, 34.99], [-9.96, 4.5, 33.22], [-11.89, 3.55, 32.61], [-3.34, 5.93, 43.44], [-2.37, 4.21, 42.58], [-1.91, 5.59, 40.91], [-0.95, 3.87, 40.04], [-3.34, 5.93, 38.35], [-2.37, 4.21, 37.48], [-1.91, 5.59, 35.81], [-0.96, 3.85, 34.92], [-12.82, 5.28, 33.27], [-2.37, 4.23, 32.39], [-5.18, 0.44, 43.44], [-5.23, 4.9, 42.58], [-3.76, 0.09, 40.91], [-3.81, 4.56, 40.04], [-5.19, 0.43, 38.35], [-5.23, 4.9, 37.48], [-3.76, 0.09, 35.81], [-3.72, 4.66, 35.0], [-3.33, 5.86, 33.23], [-5.26, 4.88, 32.55]], "largest_force_eV_per_A": 0.021}, "notes_on_the_results": {"known_limit": "Against measurements of liquid metals on crystals with a gap, this method's works of separation did worse than predicting no change. They are those of ideal, clean faces, and can be many times the measured ones, above all on diamond, SiC and nitrides. ", "warnings": ["The Fermi level has reached r²SCAN's own conduction band, whose carriers hold it back, so the barriers are less sure. The edges are read just behind the relaxed atoms.", "A negative barrier's size isn't reliable, since the edges were corrected after the charge had settled, and the k-mesh misses the band's extremum. It means that there is little or no barrier, and that the other is about the gap."]}, "run_times": ["structure search with the learned potential PET-MAD and D3 (242 atoms): 1,049 s on 16 vCPUs (AMD EPYC).", "r²SCAN+rVV10 potentials and edges of a bulk crystal in our DFT code (38 atoms): 14 s on 16 vCPUs (AMD EPYC).", "HSE06 band edges of a bulk crystal in our DFT code (38 atoms): 17 s on 60 vCPUs (AMD EPYC).", "r²SCAN+rVV10 relaxation of a slab in our DFT code, 7 runs (90 to 242 atoms): 73 to 3,931 s each on 16 vCPUs (AMD EPYC).", "r²SCAN+rVV10 single point of a slab in our DFT code, 6 runs (152 to 242 atoms): 148 to 785 s each on 60 vCPUs (AMD EPYC, Intel Xeon).", "r²SCAN+rVV10 single point of a slab in our DFT code (90 atoms): 131 s on 16 vCPUs (Intel Xeon)."]}